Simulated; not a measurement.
{"property": "cleavage with guests", "host": "Co", "host_structure": "hcp", "plane": "(0 0 0 1)", "guest": "Cd on Co sites", "coverage": "4.78 per nm², which is 1 in 4 of the plane's own cells", "series": ["The cleavage of hcp Co on (0 0 0 1), with guests on Co sites, 1 in 4 cells", "The cleavage of hcp Co on (0 0 0 1), with Cd on Co sites"], "definition": "The guests lie in an ordered sheet at the cut. The work of separation is the energy to part the crystal at a cut, per unit area, and so is the sum of the two new faces' energies. The rigid one moves the two sides apart with no atom relaxed, and the traction is its slope with the opening. The relaxed work's change for each guest is the guest's energy on the new face less that in the crystal, which is the segregation energy in Rice and Wang's theory of embrittlement. A negative one weakens the crystal. The number of guests is fixed, as in a fast fracture, and every cell is neutral. The relaxed work takes them from their lowest form in the crystal to their lowest on a face, and the rigid one parts the crystal as it has relaxed around them. The rigid values are those of one cut. The cut one layer further along, or one that leaves the guests on the other half, can be weaker. Other defects of the same atoms in the crystal, such as an interstitial guest beside a vacancy, weren't searched, and may be lower. The z axis is the plane's normal, so a slab's upper face is (0 0 0 1).", "method": "PBEsol in VASP 6.6.1 (a patched build), on 32 sites that are 15.9 Å thick, in a cell of 4.91 × 4.91 Å at 60°, with about 12.5 Å of vacuum once they're apart. The learned potential PET-OMat ranked the plane's cuts, of which PBEsol's lowest was taken, and searched the clean faces for a reconstruction in this cell. It then relaxed the guest from the faces' outermost Co sites, and from each sort of Co site in the crystal, in 22 relaxations. PBEsol relaxed the lowest forms, and every value and structure here is DFT's. In the crystal the plane's lattice and the cell's lean were held, and its height relaxed on the coarser mesh, so the traction at no opening isn't quite zero. The guest was given no moment of its own in its relaxations. Proposed forms in which a layer peels off, or a whole dense plane of a clean face slides onto other sites, were left out, since in a metastable crystal they begin another phase. The slab's middle, with 8 of its atoms, was held as in the crystal. The rest was relaxed on 36 k-points, and the energy is on 81 k-points, with Methfessel–Paxton smearing of 0.16 eV and, where its faces differ, a dipole correction. A relaxation had that only if the slab has a gap and its two vacuum levels differ by over 1 eV. The closed cell has the same points in the plane, and its cut was opened by lengthening its third vector, with fewer points along that as it opens, which can move the curve's tail by up to 3% of the work. All values are from plane waves to 600 eV and the PAW datasets Co_sv_GW and Cd_GW. Stresses were corrected for the basis's Pulay stress. The runs had collinear spin, from a ferromagnetic start. r²SCAN, RPBE and r²SCAN+rVV10 repeated the key energies, and the traction at PBEsol's peak, as single points on its structures, strained to their own lattices, but for r²SCAN+rVV10, which is on r²SCAN's. The other functionals had the starting moments of PBEsol's magnetic states, and tried no others. Bader's charges are from critic2. Neighbours are listed out to 2.98 Å, or to 1.22 times the nearest one's distance if that is more, and gaps are those on the k-mesh. There is no spin–orbit coupling, zero-point motion or temperature.", "known_errors": "On the cases calculated so far, the main method missed its check against published measurements, most of them taken from abstracts or at second hand: against solutes' measured enthalpies of segregation to elements' surfaces, the sign was right in 63 of 69. The size was off by 85% (0.33 eV) at the median of 30, and typically 1.7 times the measured one, and the order was right in 87% of the pairs whose measurements differ by over 30%. In a few tests, a finer k-mesh, a thicker slab or single points in a second code, our DFT code, moved a guest's change in the relaxed work by about 0.01 eV, or under 1% of its cell's work. A harder search of 9 random cases moved none by over 0.01 eV. Those forms are included, but a face, or a guest on a site, may have a lower one too. The changes in the rigid work and the traction depend far more on the guest's form, and on how it lies to the cut: with N in AlN, two equally low forms give the first as 0.0 and −1.0 eV. r²SCAN overstates ferromagnetic metals' moments, so PBEsol is the main method here.", "change_in_the_relaxed_work_eV_per_guest": {"PBEsol": -2.1, "r2SCAN": -2.11, "RPBE": -2.08, "r2SCAN+rVV10": -2.1}, "agreement_on_that_change": "The methods agree on the sign. They span 0.03 eV, or 1% of their mean size.", "change_in_the_relaxed_work_percent": {"PBEsol": -31.8, "r2SCAN": -36.5, "RPBE": -40.0, "r2SCAN+rVV10": -31.4}, "change_in_the_rigid_work_eV_per_guest": {"PBEsol": -1.14, "r2SCAN": -1.11, "RPBE": -1.07, "r2SCAN+rVV10": -1.12}, "change_in_the_peak_traction_percent": {"PBEsol": -15.1, "r2SCAN": -18.7, "RPBE": -18.1, "r2SCAN+rVV10": -17.7}, "agreement_on_the_traction's_change": "The methods agree on the sign. They span 3.6 percentage points, or 21% of their mean size.", "relaxed_work_of_separation_J_per_m2": {"with_guests": {"PBEsol": 3.46, "r2SCAN": 2.78, "RPBE": 2.28, "r2SCAN+rVV10": 3.48}, "clean": {"PBEsol": 5.07, "r2SCAN": 4.38, "RPBE": 3.8, "r2SCAN+rVV10": 5.07}}, "peak_traction_GPa": {"with_guests": {"PBEsol": 30.8, "r2SCAN": 28.2, "RPBE": 23.7, "r2SCAN+rVV10": 30.3}, "clean": {"PBEsol": 36.3, "r2SCAN": 34.7, "RPBE": 28.9, "r2SCAN+rVV10": 36.9}}, "cut": {"bonds_broken_in_the_cell": "12 Co–Co of 2.44 Å", "outermost_atoms": "4 Co on both faces", "gap_between_its_atomic_planes_ang": 1.98}, "perfect_crystal_PBEsol": {"space_group": "P6_3/mmc (194)", "conventional_cell_to_which_the_indices_refer": {"a_ang": 2.457, "c_ang": 3.969, "gamma": 120.0}, "atoms": [{"element": "Co", "neighbours_ang": "6 Co at 2.439, 6 Co at 2.457", "bader_charge_e": 0.0, "moment_muB": 1.64}]}, "guest_in_the_crystal_PBEsol": {"distance_from_the_cut's_middle_ang": 1.06, "neighbours_ang": "6 Co at 2.457, 6 Co at 2.571", "bader_charge_e": 0.03, "moment_muB": -0.06, "expansion_along_the_normal_ang": 0.22, "starts_on_the_coarser_mesh": [{"start": "one of the search's", "ended": "as the one given"}], "structure": {"cell_ang": [[4.915, 0.0, 0.0], [2.457, 4.256, 0.0], [0.0, 0.0, 16.091]], "atoms_ang": ["Co -1.229 -0.732 1.123", "Co -1.229 0.709 3.079", "Co -1.229 -0.711 5.055", "Co -1.229 0.709 7.040", "Co -1.229 -0.711 9.024", "Co -1.229 0.709 11.000", "Co -1.229 -0.732 12.957", "Co 0.020 1.430 1.123", "Co -0.005 2.840 3.060", "Co 0.001 1.420 5.055", "Co -0.001 2.838 7.040", "Co 0.001 1.420 9.024", "Co -0.005 2.840 11.019", "Co 0.020 1.430 12.957", "Co 0.016 2.828 15.085", "Co 1.229 -0.709 1.017", "Co 1.229 0.704 3.060", "Co 1.229 -0.709 5.069", "Co 1.229 0.708 7.040", "Co 1.229 -0.709 9.011", "Co 1.229 0.704 11.019", "Co 1.229 -0.709 13.063", "Co 1.229 0.727 15.085", "Co 2.438 1.430 1.123", "Co 2.462 2.840 3.060", "Co 2.456 1.420 5.055", "Co 2.458 2.838 7.040", "Co 2.456 1.420 9.024", "Co 2.462 2.840 11.019", "Co 2.438 1.430 12.957", "Co 2.442 2.828 15.085", "Cd -1.229 0.709 15.085"]}}, "guest_on_a_face_PBEsol": {"face": "upper", "height_over_the_host's_outermost_atom_ang": 0.93, "neighbours_ang": "6 Co at 2.628, 3 Co at 3.148", "bader_charge_e": 0.13, "moment_muB": -0.07, "work_function_eV": {"upper_face": 4.55, "lower_face": 5.14}, "moment_muB_per_cell": 49.12, "starts_on_the_coarser_mesh": [{"start": "one of the search's", "ended": "as the one given"}], "structure": {"cell_ang": [[4.915, 0.0, 0.0], [2.457, 4.256, 0.0], [0.0, 0.0, 26.4]], "atoms_ang": ["Co -1.229 -0.710 6.296", "Co -1.229 0.709 8.227", "Co -1.229 -0.709 10.233", "Co -1.229 0.709 12.203", "Co -1.229 -0.710 14.188", "Co -1.229 0.709 16.148", "Co -1.229 -0.683 18.161", "Co -0.001 1.418 6.296", "Co -0.001 2.837 8.223", "Co -0.002 1.418 10.233", "Co -0.001 2.837 12.203", "Co -0.001 1.418 14.188", "Co 0.008 2.832 16.177", "Co -0.024 1.405 18.161", "Co 0.000 2.836 20.051", "Co 1.228 -0.710 6.297", "Co 1.228 0.709 8.223", "Co 1.228 -0.710 10.235", "Co 1.228 0.709 12.203", "Co 1.228 -0.710 14.188", "Co 1.228 0.719 16.177", "Co 1.228 -0.710 18.121", "Co 1.228 0.710 20.051", "Co 2.457 1.418 6.296", "Co 2.457 2.837 8.223", "Co 2.457 1.418 10.233", "Co 2.457 2.837 12.203", "Co 2.457 1.418 14.188", "Co 2.448 2.832 16.177", "Co 2.480 1.405 18.161", "Co 2.456 2.836 20.051", "Cd -1.229 0.709 20.984"]}}, "clean_slab_PBEsol": {"work_function_eV": 5.13, "moment_muB_per_cell": 51.3, "largest_move_from_the_crystal's_sites_ang": 0.04}, "rigid_opening_with_guests_PBEsol": {"columns": ["opening_ang", "energy_J_per_m2", "traction_GPa", "largest_moment_muB"], "rows": ["0 | 0.0 | 0.44 | 1.65", "0.25 | 0.368 | 24.6 | 1.68", "0.45 | 0.934 | 30.4 | 1.71", "0.53 | 1.179 | 30.8 | 1.72", "0.65 | 1.547 | 30.0 | 1.74", "0.9 | 2.244 | 25.5 | 1.76", "1.4 | 3.248 | 15.0 | 1.77", "2.2 | 3.984 | 5.04 | 1.78", "apart | 4.276 | – | 1.77"]}, "rigid_opening_clean_PBEsol": {"columns": ["opening_ang", "energy_J_per_m2", "traction_GPa", "largest_moment_muB"], "rows": ["0 | 0.0 | -0.28 | 1.64", "0.25 | 0.416 | 28.7 | 1.7", "0.45 | 1.076 | 35.7 | 1.74", "0.54 | 1.403 | 36.3 | 1.75", "0.65 | 1.801 | 35.6 | 1.76", "0.9 | 2.638 | 30.7 | 1.77", "1.4 | 3.866 | 18.5 | 1.77", "2.2 | 4.782 | 6.15 | 1.76", "apart | 5.146 | – | 1.75"]}, "run_times": ["PBEsol relaxation of the crystal, in VASP (2 atoms): 621 s on 16 vCPUs (AMD EPYC).", "a search of cuts and their faces on the learned potential PET-OMat (8 atoms): 59 s on 16 vCPUs (Intel Xeon).", "PBEsol relaxation of a slab, in VASP (8 atoms): 302 s on 16 vCPUs (AMD EPYC).", "PBEsol relaxation of a slab, from a shake, in VASP (8 atoms): 1,439 s on 16 vCPUs (AMD EPYC).", "a search of faces in a wider cell on the learned potential PET-OMat (32 atoms): 174 s on 16 vCPUs (AMD EPYC).", "PBEsol relaxation of a slab, in VASP, 2 runs (32 atoms): 1,550 to 2,144 s each on 32 vCPUs (AMD EPYC, Intel Xeon).", "PBEsol relaxation of a slab, from a shake, in VASP (32 atoms): 11,668 s on 32 vCPUs (AMD EPYC).", "a search of a guest's sites on the learned potential PET-OMat (32 atoms): 83 s on 16 vCPUs (AMD EPYC).", "PBEsol single point of the closed cell, in VASP, 3 runs (32 atoms): 987 to 1,426 s each on 32 vCPUs (AMD EPYC, Intel Xeon).", "PBEsol single point of a slab, in VASP, 4 runs (32 atoms): 1,635 to 2,843 s each on 32 vCPUs (AMD EPYC).", "PBEsol single point of a partly opened cut, in VASP, 14 runs (32 atoms): 1,065 to 2,252 s each on 32 vCPUs (AMD EPYC, Intel Xeon).", "r²SCAN relaxation of the crystal, in VASP (2 atoms): 538 s on 16 vCPUs (AMD EPYC).", "r²SCAN single point of the closed cell, in VASP, 2 runs (32 atoms): 1,432 to 1,892 s each on 32 vCPUs (AMD EPYC).", "r²SCAN single point of a slab, in VASP, 4 runs (32 atoms): 1,884 to 4,632 s each on 32 vCPUs (AMD EPYC, Intel Xeon).", "r²SCAN single point of a partly opened cut, in VASP, 2 runs (32 atoms): 2,935 to 4,426 s each on 32 vCPUs (AMD EPYC).", "RPBE relaxation of the crystal, in VASP (2 atoms): 219 s on 16 vCPUs (AMD EPYC).", "RPBE single point of the closed cell, in VASP, 2 runs (32 atoms): 1,126 to 1,320 s each on 32 vCPUs (AMD EPYC).", "RPBE single point of a slab, in VASP, 4 runs (32 atoms): 1,266 to 3,157 s each on 32 vCPUs (AMD EPYC, Intel Xeon).", "RPBE single point of a partly opened cut, in VASP, 2 runs (32 atoms): 1,412 to 2,165 s each on 32 vCPUs (Intel Xeon).", "r²SCAN+rVV10 single point of the closed cell, in VASP, 2 runs (32 atoms): 2,152 to 2,700 s each on 32 vCPUs (Intel Xeon).", "r²SCAN+rVV10 single point of a slab, in VASP, 4 runs (32 atoms): 2,270 to 6,555 s each on 32 vCPUs (AMD EPYC, Intel Xeon).", "r²SCAN+rVV10 single point of a partly opened cut, in VASP, 2 runs (32 atoms): 2,198 to 3,358 s each on 32 vCPUs (AMD EPYC).", "PBEsol relaxation of the crystal with its guest, in VASP (32 atoms): 3,821 s on 32 vCPUs (AMD EPYC)."]}